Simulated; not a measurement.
{"formula": "BaCaZnSb2", "space_group": "Cmc2_1", "property": "spontaneous polarisation and its reversal", "method": {"name": "r²SCAN+rVV10, with a search for a non-polar structure from which the Berry phase could be followed, at 0 K", "program": "The DFT code, with our own scripts for that search", "known_error": "In our tests on eight crystals a second program repeated the reference's energy within about 4 meV per atom, but those references all had sound paths to their crystals, and lay less than 200 meV per atom above them."}, "notes": ["The reference was relaxed with its symmetry held, and is given with its own axes, origin and order of sites.", "References were sought only in the crystal's primitive cell. An antipolar order that needs a larger cell wasn't tried, and could lie far lower, even below the crystal.", "The values leave out spin–orbit coupling.", "The remaining notes are on the crystal's structure and ground state.", "With spin–orbit coupling a gap in r²SCAN+rVV10 is usually too narrow, so it needn't be nearer the real one than the gap without."], "caution": "Some of these results are doubtful; see the notes after them.", "values": {"spontaneous_polarisation_μC_per_cm2": null, "switching_barrier_upper_bound_meV_per_atom": null, "polar_well_depth_upper_bound_meV_per_atom": 35.5, "ideal_switching_field_upper_bound_MV_per_cm": null, "reference_energy_above_the_crystal_meV_per_atom": 35.5, "reference_structure": {"space_group": "Cmcm", "cell": {"a": 4.64, "b": 18.205, "c": 7.454}, "sites": [["Ba", "4c", 0, 0.1999, 0.25], ["Ca", "4a", 0, 0, 0], ["Zn", "4c", 0, 0.4137, 0.25], ["Sb", "4c", 0, 0.5602, 0.25], ["Sb", "4c", 0, 0.8414, 0.25]]}}, "structure": {"cell": {"a": 4.639, "b": 18.239, "c": 7.35}, "sites": [["Ba", "4a", 0, 0.2018, 0], ["Ca", "4a", 0, 0.0165, 0.2797], ["Zn", "4a", 0, 0.4121, 0.1242], ["Sb", "4a", 0, 0.1572, 0.5261], ["Sb", "4a", 0, 0.4409, 0.5009]], "relaxed_in": "r²SCAN+rVV10", "starting_structure": "a guess, made by putting other elements into another crystal's structure, and relaxing or resizing it with learned potentials"}, "ground_state": {"method": "r²SCAN+rVV10", "program": "dft", "energy_above_hull_meV_per_atom": 0, "magnetic_order": "none"}, "notes_on_the_results": {"notes": ["No polarisation or barrier is given. The reference is a non-polar structure halfway to the reversed crystal, but it has no gap, or one under 0.15 eV, in r²SCAN+rVV10 (whose gaps are usually too narrow). Each atom is taken straight to a nearby place of its kind in the reversed copy, so routes on which a group turns far, and most on which layers slide, aren't tried.", "The search went on to far references, which take a large shear, or a shift of over 1.2 Å for some atom or 0.56 Å as a root mean square, but any that DFT was given couldn't be relaxed, or changed too far as it relaxed.", "The remaining notes are on the crystal's structure and ground state.", "In r²SCAN+rVV10, a gap as narrow as this crystal's is often half the real one, or less."]}, "run_times": {"this_property": ["r²SCAN+rVV10 relaxation, 5 runs (10 atoms): from 11 s (135 k-points, 2 steps) to 34 s (60 k-points, 18 steps) on 16 vCPUs (AMD EPYC), summing to 83 s.", "r²SCAN+rVV10 single point (10 atoms, 360 k-points): 17 s on 16 vCPUs (AMD EPYC).", "Together these used 27 vCPU-minutes."]}}